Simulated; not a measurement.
{"material": "P-1 HfZrO₄(101) [baddeleyite (-101)] on P2₁/c As₂Se₃(010)", "family": "junctions of semiconductors and insulators", "design": {"substrate": "As2Se3", "film": "HfZrO4", "fit": 1}, "method": "One abrupt interface between two stoichiometric slabs in vacuum, at 0 K, with the film strained to the substrate. Indices are on the axes of each space group's standard setting. Each crystal was relaxed beforehand in r²SCAN+rVV10 in VASP. The learned potential PET-MAD ranked its faces and endings, and with D3 chose the arrangement, and but for magnetic metals and some other magnets set the film's thinning and inner displacements and each slab's far face, which DFT holds as they are. r²SCAN+rVV10 in our DFT code (PAW, 480 eV, dipole correction) relaxed up to 6 Å on each side of the interface, and the same atoms of each slab alone, for up to three pairs of endings. The values are those of the pair with the highest work of separation less the cost of its two cuts, which is the potential's less what the bare slabs gain in DFT. Band edges are those of the unstrained bulk crystals in HSE06, plus any spin–orbit shift from r²SCAN in VASP, lined up by the atoms' potentials in each slab's middle, and followed to the interface along any field there.", "check_against_measurements": {"summary": "The valence offsets were compared with published measurements on 103 pairs, whatever face was measured, and the conduction offsets on 40, many of them derived from measured gaps. They were 0.91 and 0.93 eV off (root mean square). Half of the valence offsets were within 0.38 eV, but 19 missed by over 1 eV, and the worst by 3.9 eV. Sorted afterwards, those with a face that is said to be made neutral by a partly filled plane, or with a warning of a field, did no better than predicting no change, and those with a gap of over 6 eV were about 1.2 eV off. The work and the dipole are unchecked. About a fifth of the library was added after this comparison: most of its magnets, ordered alloys and semimetals, every crystal of over 24 atoms, and those with Pr, Nd or a noble gas.", "properties": {"valence offset": {"bar": "missed, with a mean error in a change of 0.92 eV, against a bar of 0.35 and 1.76 for predicting no change", "least_change_taken_as_resolved": "0.95 eV"}, "conduction offset": {"bar": "missed, with a mean error in a change of 0.70 eV, against a bar of 0.35 and 1.42 for predicting no change", "least_change_taken_as_resolved": "0.95 eV"}}}, "warnings": ["Under this face, HfZrO₄'s ordered cell has planes with unlike shares of Hf and Zr, where a random alloy's are alike. So its bare levels and the values belong to this ordering and ending, and needn't be the alloy's.", "HfZrO₄ is a small ordered cell, which stands for a crystal whose mixed atoms are usually disordered. Its gap and band edges may differ from a random one's by a few tenths of an eV.", "Nothing tests how far the two crystals would react in time, or whether this interface could be grown. Other faces, endings or oxygen contents can give very different values."], "caution": "Some of these results are doubtful; see the notes after them.", "substrate": {"formula": "As2Se3", "space_group": "P2_1/c", "lattice_lengths_A": [4.306, 9.982, 12.828], "face": "(010)", "cells_in_the_ending": 1, "outer_planes_before_relaxing": "Se₂, As₂Se at 1.0 Å, As₂Se at 2.2 Å, Se₂ at 3.0 Å", "on_the_relaxed_bare_face": "each element's outermost atom lies at a depth of 0.0 Å for Se and 0.8 Å for As", "hse06_gap_eV": 1.96, "r2scan_rvv10_gap_without_spin_orbit_coupling_eV": 1.47, "spin_orbit_coupling_included": true, "bare_ionisation_energy_eV": 5.66, "bare_electron_affinity_eV": 3.69}, "film": {"formula": "HfZrO4", "space_group": "P-1", "lattice_lengths_A": [5.118, 5.194, 5.295], "face": "(101)", "cells_in_the_ending": 1, "outer_planes_before_relaxing": "O, HfO at 0.7 Å, HfO at 1.1 Å, O₂ at 1.9 Å (the cut goes through a plane of O₂, and leaves it partly filled, with O)", "on_the_relaxed_bare_face": "each element's outermost atom lies at a depth of 0.0 Å for O, 0.8 Å for Hf and 2.5 Å for Zr", "note": "The lattice lengths are the unstrained crystal's, and the bare levels the strained film's.", "hse06_gap_eV": 5.37, "r2scan_rvv10_gap_without_spin_orbit_coupling_eV": 4.29, "spin_orbit_coupling_included": true, "bare_ionisation_energy_eV": 7.35, "bare_electron_affinity_eV": 1.98}, "fit": "3 cells of HfZrO₄(101) on 2 of As₂Se₃(010), with [1-1-1] along [100], in 104.4 Å² and 280 atoms; the film is strained by +3.8% and −4.2% in the plane and +0.8% along its normal", "values": {"valence_offset_eV": -2.36, "conduction_offset_eV": 1.04, "work_of_separation_J_per_m2": 0.62, "shortest_distance_across_A": 1.87, "interface_dipole_eV": -0.67, "alignment": "straddling (type I), with the lower conduction edge in As₂Se₃ and the higher valence edge in As₂Se₃"}, "standard_errors": {}, "definitions": {"valence_offset_eV": "The film's valence edge less the substrate's.", "conduction_offset_eV": "The film's conduction edge less the substrate's.", "work_of_separation_J_per_m2": "The energy to part the interface into two relaxed slabs, with the film still strained.", "shortest_distance_across_A": "The shortest distance between an atom of the substrate and one of the film.", "interface_dipole_eV": "How far joining raises the film's levels against the substrate's, from where a common vacuum level puts them."}, "search": ["the learned potential PET-MAD, with D3's dispersion, relaxed 32 placings of 2 pairs of endings, and has a work of separation of 0.63 J/m² for this one", "As₂Se₃ ends, before relaxing and in one cell of its face, in Se₂, As₂Se at 1.0 Å, As₂Se at 2.2 Å, Se₂ at 3.0 Å", "HfZrO₄ ends, before relaxing and in one cell of its face, in O, HfO at 0.7 Å, HfO at 1.1 Å, O₂ at 1.9 Å (the cut goes through a plane of O₂, and leaves it partly filled, with O)", "HfZrO₄'s indices are on its ordered cell's axes, and its (101) is the (-101) face of its parent baddeleyite"], "other_endings": ["in the same DFT with HfZrO₄ ending in O, ZrO at 0.7 Å, ZrO at 1.1 Å, O₂ at 1.9 Å (the cut goes through a plane of O₂, and leaves it partly filled, with O), which ranks 0.10 J/m² behind: valence offset −2.09 eV, conduction offset +1.32 eV, dipole −0.49 eV and work of separation 0.52 J/m², with a bare ionisation energy of 7.25 eV for HfZrO₄ and O–As nearest across (its joined cell's furthest atom, of Se, moved 1.77 Å; less sure, for a rearranged joined cell)"], "bonding": "shortest distance across 1.87 Å (O–As, the film's atom first); contacts within 1.17 times their covalent radii and 0.7 Å of both atoms' shortest: O–As 1.9 per nm² at 1.87–1.92 Å, Hf–Se 4.8 per nm² at 2.81–3.35 Å, Hf–As 1.0 per nm² at 3.06 Å", "structure": {"cell_A": [[8.613, 0.0, 0.0], [-0.109, 12.122, 0.0], [0.0, 0.0, 57.6]], "symbols": "Se Se As As Se Se As As Se Se Se Se As As Se Se As As Se Se Se Se As As Se Se As As Se Se Se Se As As Se Se As As Se Se Se Se As As Se Se As As Se Se Se Se As As Se Se As As Se Se Se Se As As Se Se As As Se Se Se Se As As Se Se As As Se Se Se Se As As Se Se As As Se Se Se Se As As Se Se As As Se Se O Zr O O Zr O O Hf O O Hf O O Zr O O Zr O O Hf O O Hf O O Zr O O Zr O O Hf O O Hf O O Zr O O Zr O O Hf O O Hf O O Zr O O Zr O O Hf O O Hf O O Zr O O Zr O O Hf O O Hf O O Zr O O Zr O O Hf O O Hf O O Zr O O Zr O O Hf O O Hf O O Zr O O Zr O O Hf O O Hf O O Zr O O Zr O O Hf O O Hf O O Zr O O Zr O O Hf O O Hf O O Zr O O Zr O O Hf O O Hf O O Zr O O Zr O O Hf O O Hf O O Zr O O Zr O O Hf O O Hf O O Zr O O Zr O O Hf O O Hf O", "substrate_atoms": 100, "positions_from_the_learned_potential_A": [[2.31, 10.37, 6.53], [2.38, 4.96, 6.68], [3.85, 12.05, 7.38], [3.94, 3.3, 7.52], [0.33, 7.64, 7.57], [2.53, 1.57, 8.51], [1.75, 9.35, 8.61], [1.75, 6.02, 8.73], [0.17, 11.0, 9.43], [0.22, 4.33, 9.61], [4.12, 7.92, 11.51], [4.18, 1.18, 11.79], [2.62, 6.2, 12.36], [2.61, 2.86, 12.58], [1.81, 10.65, 12.62], [4.01, 4.59, 13.58], [0.4, 8.92, 13.63], [0.52, 0.13, 13.85], [1.97, 7.25, 14.41], [2.02, 1.86, 14.69], [2.17, 10.26, 16.5], [2.23, 4.88, 16.79], [3.68, 11.99, 17.35], [3.8, 3.2, 17.57], [0.18, 7.53, 17.61], [2.39, 1.47, 18.57], [1.59, 9.26, 18.62], [1.58, 5.93, 18.84], [0.02, 10.94, 19.4], [0.07, 4.2, 19.69], [4.12, 7.92, 21.49], [4.18, 1.18, 21.78], [2.62, 6.2, 22.34], [2.61, 2.86, 22.56], [1.81, 10.65, 22.6], [4.01, 4.59, 23.56], [0.4, 8.92, 23.61], [0.52, 0.13, 23.83], [1.97, 7.25, 24.39], [2.02, 1.86, 24.68], [1.8, 10.4, 26.45], [1.72, 5.24, 27.22], [3.28, 12.07, 27.1], [3.31, 3.38, 27.43], [0.02, 7.74, 29.32], [2.02, 1.57, 28.42], [1.86, 9.54, 29.31], [1.27, 5.68, 29.52], [0.04, 11.15, 29.73], [8.07, 4.16, 29.91], [6.62, 10.37, 6.53], [6.69, 4.96, 6.68], [8.16, 12.05, 7.38], [8.25, 3.3, 7.52], [4.64, 7.64, 7.57], [6.84, 1.57, 8.51], [6.05, 9.35, 8.61], [6.05, 6.02, 8.73], [4.48, 11.0, 9.43], [4.52, 4.33, 9.61], [8.43, 7.92, 11.51], [8.48, 1.18, 11.79], [6.92, 6.2, 12.36], [6.91, 2.86, 12.58], [6.11, 10.65, 12.62], [8.32, 4.59, 13.58], [4.71, 8.92, 13.63], [4.82, 0.13, 13.85], [6.28, 7.25, 14.41], [6.33, 1.86, 14.69], [6.48, 10.26, 16.5], [6.53, 4.88, 16.79], [7.99, 11.99, 17.35], [8.1, 3.2, 17.57], [4.49, 7.53, 17.61], [6.7, 1.47, 18.57], [5.9, 9.26, 18.62], [5.89, 5.93, 18.84], [4.33, 10.94, 19.4], [4.38, 4.2, 19.69], [8.43, 7.92, 21.49], [8.48, 1.18, 21.78], [6.92, 6.2, 22.34], [6.91, 2.86, 22.56], [6.11, 10.65, 22.6], [8.32, 4.59, 23.56], [4.71, 8.92, 23.61], [4.82, 0.13, 23.83], [6.28, 7.25, 24.39], [6.33, 1.86, 24.68], [6.36, 10.06, 26.85], [6.2, 4.82, 26.78], [7.87, 11.85, 27.53], [7.67, 3.23, 27.58], [4.1, 7.61, 28.18], [6.3, 1.37, 28.43], [5.55, 9.38, 28.99], [5.59, 5.87, 29.28], [4.01, 11.29, 29.37], [4.26, 3.83, 29.61], [6.73, 10.05, 51.07], [2.21, 7.46, 50.2], [4.59, 7.8, 50.19], [5.71, 5.44, 50.06], [8.02, 5.7, 49.89], [0.34, 7.74, 49.48], [2.89, 6.34, 48.79], [5.07, 6.72, 48.53], [6.14, 8.9, 48.31], [7.13, 6.57, 48.05], [8.19, 8.56, 47.83], [4.56, 4.97, 47.46], [4.2, 7.76, 46.93], [5.27, 9.51, 46.39], [7.6, 9.88, 46.21], [0.03, 7.53, 46.06], [5.29, 3.86, 45.93], [6.41, 5.6, 45.35], [6.0, 8.34, 44.92], [8.04, 8.86, 44.41], [3.44, 6.87, 44.23], [4.4, 4.57, 44.06], [5.51, 6.63, 43.88], [7.55, 7.14, 43.37], [7.14, 9.88, 42.94], [2.57, 7.58, 42.39], [4.9, 7.94, 42.22], [5.92, 5.59, 42.07], [8.24, 5.95, 41.9], [0.77, 7.69, 41.35], [3.27, 6.39, 40.92], [5.31, 6.91, 40.41], [6.42, 8.96, 40.23], [7.37, 6.66, 40.06], [8.48, 8.72, 39.88], [4.82, 5.19, 39.37], [4.41, 7.93, 38.94], [5.55, 9.67, 38.39], [7.88, 10.03, 38.22], [0.28, 7.68, 38.07], [5.51, 4.0, 37.9], [6.66, 5.74, 37.35], [6.25, 8.48, 36.92], [8.29, 8.97, 36.4], [3.7, 7.01, 36.25], [4.66, 4.7, 36.05], [5.77, 6.78, 35.91], [7.81, 7.25, 35.37], [7.46, 10.02, 34.87], [2.84, 7.75, 34.44], [5.1, 8.16, 34.33], [6.12, 5.77, 34.04], [8.56, 6.03, 33.86], [3.92, 3.93, 33.35], [3.55, 6.69, 32.88], [5.72, 7.16, 32.58], [6.64, 9.04, 32.33], [7.67, 6.83, 32.19], [0.05, 8.82, 31.99], [4.95, 6.09, 31.03], [1.03, 6.01, 51.07], [5.12, 3.42, 50.2], [7.49, 3.76, 50.19], [0.0, 1.4, 50.06], [2.31, 1.66, 49.89], [3.24, 3.7, 49.48], [5.8, 2.3, 48.79], [7.98, 2.68, 48.53], [0.44, 4.85, 48.31], [1.42, 2.53, 48.05], [2.49, 4.52, 47.83], [7.47, 0.93, 47.46], [7.11, 3.72, 46.93], [8.18, 5.47, 46.39], [1.9, 5.84, 46.21], [2.94, 3.49, 46.06], [8.09, 11.94, 45.93], [0.71, 1.55, 45.35], [0.3, 4.3, 44.92], [2.34, 4.81, 44.41], [6.35, 2.83, 44.23], [7.31, 0.53, 44.06], [8.42, 2.59, 43.88], [1.84, 3.1, 43.37], [1.43, 5.84, 42.94], [5.48, 3.54, 42.39], [7.81, 3.9, 42.22], [0.21, 1.55, 42.07], [2.54, 1.91, 41.9], [3.68, 3.65, 41.35], [6.18, 2.35, 40.92], [8.22, 2.87, 40.41], [0.71, 4.92, 40.23], [1.67, 2.62, 40.06], [2.78, 4.68, 39.88], [7.73, 1.15, 39.37], [7.32, 3.89, 38.94], [8.46, 5.63, 38.39], [2.17, 5.99, 38.22], [3.19, 3.64, 38.07], [8.31, 12.09, 37.9], [0.95, 1.7, 37.35], [0.54, 4.44, 36.92], [2.59, 4.94, 36.41], [6.61, 2.98, 36.21], [7.57, 0.68, 36.06], [0.08, 2.73, 35.87], [2.09, 3.22, 35.34], [1.73, 6.02, 34.95], [5.75, 3.68, 34.4], [7.99, 4.0, 34.14], [0.42, 1.69, 34.01], [2.8, 2.09, 33.75], [6.67, 12.03, 33.49], [6.26, 2.66, 32.7], [8.47, 2.8, 32.35], [1.13, 5.28, 32.35], [1.88, 2.9, 32.11], [3.01, 4.95, 31.95], [7.8, 1.25, 31.37], [3.93, 1.97, 51.07], [7.91, 11.51, 50.2], [1.68, 11.84, 50.19], [2.8, 9.48, 50.06], [5.11, 9.74, 49.89], [6.04, 11.78, 49.48], [-0.02, 10.38, 48.79], [2.16, 10.76, 48.53], [3.35, 0.81, 48.31], [4.22, 10.61, 48.05], [5.4, 0.48, 47.83], [1.65, 9.01, 47.46], [1.29, 11.8, 46.93], [2.48, 1.43, 46.39], [4.81, 1.8, 46.21], [5.73, 11.57, 46.06], [2.38, 7.9, 45.93], [3.5, 9.64, 45.35], [3.2, 0.26, 44.92], [5.24, 0.77, 44.41], [0.53, 10.91, 44.23], [1.49, 8.61, 44.06], [2.6, 10.67, 43.88], [4.64, 11.18, 43.37], [4.34, 1.8, 42.94], [8.28, 11.62, 42.39], [1.99, 11.98, 42.22], [3.01, 9.63, 42.07], [5.34, 9.99, 41.9], [6.48, 11.73, 41.35], [0.36, 10.43, 40.92], [2.4, 10.95, 40.41], [3.62, 0.88, 40.23], [4.47, 10.7, 40.06], [5.69, 0.64, 39.88], [1.91, 9.23, 39.37], [1.5, 11.97, 38.94], [2.75, 1.59, 38.39], [5.08, 1.95, 38.22], [5.99, 11.72, 38.07], [2.61, 8.05, 37.9], [3.75, 9.78, 37.35], [3.45, 0.4, 36.92], [5.49, 0.92, 36.4], [0.79, 11.06, 36.22], [1.76, 8.77, 36.07], [2.86, 10.83, 35.9], [4.89, 11.29, 35.41], [4.64, 1.95, 34.85], [-0.04, 11.75, 34.39], [2.31, 0.02, 34.22], [3.22, 9.83, 34.0], [5.61, 10.17, 33.88], [1.02, 7.98, 33.43], [0.59, 10.7, 32.76], [2.77, 11.13, 32.46], [3.77, 0.93, 32.25], [4.78, 10.87, 32.14], [5.92, 0.78, 31.98], [2.04, 9.48, 31.15]], "relaxed_positions_A": [[2.31, 10.37, 6.53], [2.38, 4.96, 6.68], [3.85, 12.05, 7.38], [3.94, 3.3, 7.52], [0.33, 7.64, 7.57], [2.53, 1.57, 8.51], [1.75, 9.35, 8.61], [1.75, 6.02, 8.73], [0.17, 11.0, 9.43], [0.22, 4.33, 9.61], [4.12, 7.92, 11.51], [4.18, 1.18, 11.79], [2.62, 6.2, 12.36], [2.61, 2.86, 12.58], [1.81, 10.65, 12.62], [4.01, 4.59, 13.58], [0.4, 8.92, 13.63], [0.52, 0.13, 13.85], [1.97, 7.25, 14.41], [2.02, 1.86, 14.69], [2.17, 10.26, 16.5], [2.23, 4.88, 16.79], [3.68, 11.99, 17.35], [3.8, 3.2, 17.57], [0.18, 7.53, 17.61], [2.39, 1.47, 18.57], [1.59, 9.26, 18.62], [1.58, 5.93, 18.84], [0.02, 10.94, 19.4], [0.07, 4.2, 19.69], [4.12, 7.92, 21.49], [4.18, 1.18, 21.78], [2.62, 6.2, 22.34], [2.61, 2.86, 22.56], [1.81, 10.65, 22.6], [4.01, 4.59, 23.56], [0.4, 8.92, 23.61], [0.52, 0.13, 23.83], [1.97, 7.25, 24.39], [2.02, 1.86, 24.68], [1.75, 10.35, 26.44], [1.73, 5.18, 27.2], [3.23, 12.02, 27.04], [3.33, 3.34, 27.42], [0.05, 7.72, 29.27], [2.04, 1.53, 28.41], [1.87, 9.54, 29.27], [1.31, 5.66, 29.49], [0.04, 11.14, 29.71], [8.09, 4.14, 29.9], [6.62, 10.37, 6.53], [6.69, 4.96, 6.68], [8.16, 12.05, 7.38], [8.25, 3.3, 7.52], [4.64, 7.64, 7.57], [6.84, 1.57, 8.51], [6.05, 9.35, 8.61], [6.05, 6.02, 8.73], [4.48, 11.0, 9.43], [4.52, 4.33, 9.61], [8.43, 7.92, 11.51], [8.48, 1.18, 11.79], [6.92, 6.2, 12.36], [6.91, 2.86, 12.58], [6.11, 10.65, 12.62], [8.32, 4.59, 13.58], [4.71, 8.92, 13.63], [4.82, 0.13, 13.85], [6.28, 7.25, 14.41], [6.33, 1.86, 14.69], [6.48, 10.26, 16.5], [6.53, 4.88, 16.79], [7.99, 11.99, 17.35], [8.1, 3.2, 17.57], [4.49, 7.53, 17.61], [6.7, 1.47, 18.57], [5.9, 9.26, 18.62], [5.89, 5.93, 18.84], [4.33, 10.94, 19.4], [4.38, 4.2, 19.69], [8.43, 7.92, 21.49], [8.48, 1.18, 21.78], [6.92, 6.2, 22.34], [6.91, 2.86, 22.56], [6.11, 10.65, 22.6], [8.32, 4.59, 23.56], [4.71, 8.92, 23.61], [4.82, 0.13, 23.83], [6.28, 7.25, 24.39], [6.33, 1.86, 24.68], [6.37, 10.02, 26.83], [6.2, 4.81, 26.79], [7.87, 11.82, 27.51], [7.68, 3.21, 27.58], [4.08, 7.56, 28.1], [6.32, 1.35, 28.45], [5.52, 9.32, 28.95], [5.58, 5.86, 29.23], [4.02, 11.25, 29.31], [4.27, 3.8, 29.6], [6.74, 10.05, 51.04], [2.22, 7.46, 50.16], [4.6, 7.8, 50.16], [5.72, 5.44, 50.03], [8.03, 5.7, 49.86], [0.35, 7.74, 49.45], [2.9, 6.34, 48.76], [5.08, 6.71, 48.5], [6.15, 8.89, 48.27], [7.14, 6.57, 48.02], [8.2, 8.56, 47.8], [4.57, 4.97, 47.43], [4.21, 7.76, 46.9], [5.28, 9.51, 46.36], [7.61, 9.88, 46.18], [0.04, 7.53, 46.03], [5.3, 3.86, 45.89], [6.42, 5.59, 45.32], [6.01, 8.34, 44.89], [8.05, 8.85, 44.38], [3.45, 6.87, 44.2], [4.41, 4.56, 44.03], [5.52, 6.62, 43.85], [7.56, 7.14, 43.34], [7.15, 9.88, 42.91], [2.58, 7.58, 42.36], [4.91, 7.94, 42.19], [5.93, 5.59, 42.04], [8.25, 5.95, 41.87], [0.78, 7.69, 41.32], [3.28, 6.39, 40.89], [5.32, 6.9, 40.38], [6.43, 8.96, 40.2], [7.38, 6.66, 40.03], [8.49, 8.72, 39.85], [4.83, 5.19, 39.34], [4.42, 7.93, 38.91], [5.56, 9.67, 38.36], [7.89, 10.03, 38.19], [0.29, 7.68, 38.04], [5.52, 4.0, 37.87], [6.67, 5.74, 37.32], [6.26, 8.48, 36.89], [8.3, 8.96, 36.37], [3.72, 7.01, 36.23], [4.67, 4.7, 36.02], [5.78, 6.78, 35.87], [7.83, 7.24, 35.35], [7.47, 10.01, 34.84], [2.85, 7.75, 34.42], [5.13, 8.16, 34.31], [6.15, 5.77, 34.01], [8.58, 6.03, 33.82], [3.96, 3.92, 33.3], [3.59, 6.66, 32.92], [5.73, 7.16, 32.55], [6.64, 9.05, 32.3], [7.68, 6.85, 32.17], [0.05, 8.81, 31.97], [4.9, 6.12, 31.01], [1.04, 6.01, 51.04], [5.13, 3.42, 50.16], [7.5, 3.76, 50.16], [0.02, 1.4, 50.03], [2.32, 1.66, 49.86], [3.25, 3.69, 49.45], [5.81, 2.3, 48.76], [7.99, 2.67, 48.5], [0.45, 4.85, 48.27], [1.43, 2.53, 48.02], [2.5, 4.52, 47.8], [7.48, 0.93, 47.43], [7.12, 3.72, 46.9], [8.19, 5.46, 46.36], [1.91, 5.84, 46.18], [2.95, 3.49, 46.03], [8.1, 11.94, 45.89], [0.72, 1.55, 45.32], [0.31, 4.3, 44.89], [2.35, 4.81, 44.38], [6.36, 2.83, 44.2], [7.32, 0.52, 44.03], [8.43, 2.58, 43.85], [1.85, 3.1, 43.34], [1.44, 5.84, 42.91], [5.49, 3.54, 42.36], [7.82, 3.9, 42.19], [0.22, 1.55, 42.04], [2.55, 1.91, 41.87], [3.69, 3.64, 41.32], [6.19, 2.35, 40.89], [8.23, 2.86, 40.38], [0.72, 4.92, 40.2], [1.68, 2.62, 40.03], [2.79, 4.68, 39.85], [7.74, 1.15, 39.34], [7.33, 3.89, 38.91], [8.47, 5.63, 38.36], [2.18, 5.99, 38.19], [3.2, 3.64, 38.04], [8.32, 12.08, 37.87], [0.96, 1.7, 37.32], [0.55, 4.44, 36.89], [2.6, 4.93, 36.37], [6.62, 2.98, 36.18], [7.58, 0.68, 36.04], [0.1, 2.73, 35.83], [2.11, 3.22, 35.32], [1.74, 6.03, 34.94], [5.76, 3.68, 34.36], [8.01, 3.99, 34.1], [0.45, 1.68, 33.98], [2.81, 2.1, 33.7], [6.68, 12.03, 33.48], [6.27, 2.64, 32.67], [8.46, 2.76, 32.31], [1.19, 5.36, 32.33], [1.86, 2.95, 32.1], [3.04, 4.97, 31.92], [7.8, 1.19, 31.36], [3.94, 1.97, 51.04], [7.92, 11.5, 50.16], [1.69, 11.84, 50.16], [2.81, 9.48, 50.03], [5.12, 9.74, 49.86], [6.05, 11.78, 49.45], [-0.01, 10.38, 48.76], [2.17, 10.75, 48.5], [3.36, 0.81, 48.27], [4.23, 10.61, 48.02], [5.41, 0.47, 47.8], [1.66, 9.01, 47.43], [1.3, 11.8, 46.9], [2.49, 1.42, 46.36], [4.82, 1.8, 46.18], [5.74, 11.57, 46.03], [2.39, 7.9, 45.89], [3.51, 9.63, 45.32], [3.21, 0.26, 44.89], [5.25, 0.77, 44.38], [0.54, 10.91, 44.2], [1.5, 8.6, 44.03], [2.61, 10.66, 43.85], [4.65, 11.18, 43.34], [4.35, 1.79, 42.91], [8.29, 11.62, 42.36], [2.0, 11.98, 42.19], [3.02, 9.63, 42.04], [5.35, 9.99, 41.87], [6.49, 11.73, 41.32], [0.38, 10.43, 40.89], [2.41, 10.95, 40.38], [3.63, 0.88, 40.2], [4.48, 10.7, 40.03], [5.7, 0.64, 39.85], [1.92, 9.23, 39.34], [1.51, 11.97, 38.91], [2.76, 1.59, 38.36], [5.09, 1.95, 38.19], [6.0, 11.72, 38.04], [2.62, 8.04, 37.87], [3.76, 9.78, 37.32], [3.46, 0.4, 36.89], [5.5, 0.92, 36.35], [0.8, 11.07, 36.19], [1.77, 8.78, 36.05], [2.88, 10.83, 35.86], [4.91, 11.29, 35.39], [4.65, 1.93, 34.82], [-0.03, 11.74, 34.37], [2.33, 0.02, 34.19], [3.25, 9.83, 33.97], [5.63, 10.16, 33.86], [1.04, 7.99, 33.41], [0.6, 10.69, 32.74], [2.78, 11.12, 32.42], [3.75, 0.93, 32.2], [4.8, 10.9, 32.14], [5.91, 0.76, 31.97], [2.06, 9.47, 31.13]], "largest_force_eV_per_A": 0.048}, "notes_on_the_results": {"warnings": ["HfZrO₄'s bare levels, and so the dipole, are those of its partly filled plane, and may be far from a real surface's. So may the line-up, where the crystals hardly bond.", "The joined cell has rearranged, moving an atom of Se in As₂Se₃ by 1.7 Å, and another search could end elsewhere."]}, "run_times": ["structure search with the learned potential PET-MAD and D3 (280 atoms): 1,022 s on 16 vCPUs (AMD EPYC).", "r²SCAN+rVV10 potentials and edges of a bulk crystal in our DFT code, 2 runs (12 to 20 atoms): 6 to 7 s each on 16 vCPUs (AMD EPYC).", "HSE06 band edges of a bulk crystal in our DFT code, 2 runs (12 to 20 atoms): 9 to 35 s each on 16 vCPUs (AMD EPYC).", "r²SCAN+rVV10 relaxation of a slab in our DFT code, 5 runs (100 to 280 atoms): 144 to 2,380 s each on 16 vCPUs (AMD EPYC).", "r²SCAN+rVV10 single point of a slab in our DFT code, 2 runs (280 atoms): 404 to 410 s each on 60 vCPUs (AMD EPYC, Intel Xeon).", "r²SCAN+rVV10 single point of a slab in our DFT code, 3 runs (100 to 180 atoms): 159 to 244 s each on 16 vCPUs (AMD EPYC)."]}